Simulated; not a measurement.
{"series": "Paramagnetic pairs with Cl on a site of C in 4H-SiC, at the charge 0", "what_changes": "its partner (a small v is a vacancy)", "about": "These values are gathered from the members' own records, and the series may have further members that aren't given here. A pair of members is compared in the methods that have both. The methods disagree on it if two put it in opposite orders, each by more than any stated margin, and it's otherwise too close to tell if one is within that margin. Signs are counted likewise. A percentage is null where the mean size is within the margin. Agreement between methods doesn't show that they're right.", "quantities": [{"quantity": "the principal hyperfine coupling of ¹³C, for the shell and along the axis where it's largest in HSE06, in MHz", "methods_and_checks": ["These are calculated by DFT in VASP, in HSE06, a dielectric-dependent PBE0, r²SCAN and PBEsol, all at HSE06's static structure, with no spin–orbit coupling. Even in the hybrids, a small isotropic part can be off by tens of per cent or more for that reason, as each record's tests on radicals show. Each cell has one k-point. For the same spin density a coupling goes as 1/S. Against measured couplings, HSE06's median error in size was 7% for nuclei other than transition-metal guests' own, which passed our check, and 39% for those, which missed it: d³ and d⁵ ions were too small, and the d⁷ and d⁸ ions of Co, Ni and Cu too large."], "members": [{"member": "Be_Si, S = 1/2", "note": "on the hexagonal site of C and the quasi-cubic site of Si. In PBEsol this coupling differs between the one k-point and a mesh by 10% of the larger.", "HSE06": 30.1, "DD-PBE0": 29.5, "r²SCAN": 33.7, "PBEsol": 27.3}, {"member": "C_Si, S = 1/2", "note": "on the hexagonal site of C and the quasi-cubic site of Si. In PBEsol this coupling differs between the one k-point and a mesh by 14% of the larger.", "HSE06": 30.7, "DD-PBE0": 30.5, "r²SCAN": 34.7, "PBEsol": 29.2}, {"member": "Mg_Si, S = 1/2", "note": "on the hexagonal site of C and the quasi-cubic site of Si. In PBEsol this coupling differs between the one k-point and a mesh by 18% of the larger.", "HSE06": 32.4, "DD-PBE0": 32.0, "r²SCAN": 36.1, "PBEsol": 30.9}, {"member": "O_i, S = 1/2", "note": "on the quasi-cubic site of C. In PBEsol this coupling differs between the one k-point and a mesh by 16% of the larger.", "HSE06": 63.2, "DD-PBE0": 62.4, "r²SCAN": 66.6, "PBEsol": 59.1}, {"member": "Ti_Si, S = 1/2", "note": "on the quasi-cubic site of C and the quasi-cubic site of Si; another state is close; the PAW file's error in its metal's a is large. In PBEsol this coupling differs between the one k-point and a mesh by 17% of the larger.", "HSE06": 13.8, "DD-PBE0": 16.1, "r²SCAN": 18.6, "PBEsol": 23.1}, {"member": "V_Si, S = 1", "note": "on the quasi-cubic site of C and the quasi-cubic site of Si", "HSE06": -13.0, "DD-PBE0": -12.2, "r²SCAN": -11.2, "PBEsol": -11.1}, {"member": "v_Si, S = 1/2", "note": "on the hexagonal site of C and the quasi-cubic site of Si", "HSE06": 211.0, "DD-PBE0": 187.0, "r²SCAN": 245.0, "PBEsol": 141.0}], "agreement": {"margin": 1.0, "all methods": {"on_each_member's_sign": {"agree": 7, "disagree": 0}, "on_each_pair's_order": {"agree": 20, "disagree": 0, "too_close_to_tell": 1}}, "DD-PBE0 against HSE06": {"on_each_member's_sign": {"agree": 7, "disagree": 0}, "on_each_pair's_order": {"agree": 20, "disagree": 0, "too_close_to_tell": 1}, "mean_difference": -3.27, "mean_absolute_difference_as_percent_of_the_mean_size": 7.4, "mean_absolute_difference_in_changes_between_members_as_percent_of_their_mean_size": 10.7}, "r²SCAN against HSE06": {"on_each_member's_sign": {"agree": 7, "disagree": 0}, "on_each_pair's_order": {"agree": 20, "disagree": 0, "too_close_to_tell": 1}, "mean_difference": 7.9, "mean_absolute_difference_as_percent_of_the_mean_size": 14.0, "mean_absolute_difference_in_changes_between_members_as_percent_of_their_mean_size": 12.9}, "PBEsol against HSE06": {"on_each_member's_sign": {"agree": 7, "disagree": 0}, "on_each_pair's_order": {"agree": 20, "disagree": 0, "too_close_to_tell": 1}, "mean_difference": -9.81, "mean_absolute_difference_as_percent_of_the_mean_size": 23.1, "mean_absolute_difference_in_changes_between_members_as_percent_of_their_mean_size": 32.5}}}, {"quantity": "the principal hyperfine coupling of ²⁹Si, for the shell and along the axis where it's largest in HSE06, in MHz", "methods_and_checks": ["These are calculated by DFT in VASP, in HSE06, a dielectric-dependent PBE0, r²SCAN and PBEsol, all at HSE06's static structure, with no spin–orbit coupling. Even in the hybrids, a small isotropic part can be off by tens of per cent or more for that reason, as each record's tests on radicals show. Each cell has one k-point. For the same spin density a coupling goes as 1/S. Against measured couplings, HSE06's median error in size was 7% for nuclei other than transition-metal guests' own, which passed our check, and 39% for those, which missed it: d³ and d⁵ ions were too small, and the d⁷ and d⁸ ions of Co, Ni and Cu too large."], "members": [{"member": "Be_Si, S = 1/2", "note": "on the hexagonal site of C and the quasi-cubic site of Si", "HSE06": -197.0, "DD-PBE0": -183.0, "r²SCAN": -213.0, "PBEsol": -156.0}, {"member": "C_Si, S = 1/2", "note": "on the hexagonal site of C and the quasi-cubic site of Si", "HSE06": -222.0, "DD-PBE0": -211.0, "r²SCAN": -238.0, "PBEsol": -190.0}, {"member": "Mg_Si, S = 1/2", "note": "on the hexagonal site of C and the quasi-cubic site of Si", "HSE06": -206.0, "DD-PBE0": -191.0, "r²SCAN": -222.0, "PBEsol": -161.0}, {"member": "O_i, S = 1/2", "note": "on the quasi-cubic site of C", "HSE06": -269.0, "DD-PBE0": -254.0, "r²SCAN": -289.0, "PBEsol": -223.0}, {"member": "Ti_Si, S = 1/2", "note": "on the quasi-cubic site of C and the quasi-cubic site of Si; another state is close; the PAW file's error in its metal's a is large. In PBEsol this coupling differs between the one k-point and a mesh by 18% of the larger.", "HSE06": -26.9, "DD-PBE0": -28.6, "r²SCAN": -27.6, "PBEsol": -33.8}, {"member": "V_Si, S = 1", "note": "on the quasi-cubic site of C and the quasi-cubic site of Si", "HSE06": -19.5, "DD-PBE0": -20.4, "r²SCAN": -20.3, "PBEsol": -22.7}, {"member": "v_Si, S = 1/2", "note": "on the hexagonal site of C and the quasi-cubic site of Si. In PBEsol this coupling differs between the one k-point and a mesh by 12% of the larger.", "HSE06": 35.5, "DD-PBE0": 30.7, "r²SCAN": 33.3, "PBEsol": 22.1}], "agreement": {"margin": 1.0, "all methods": {"on_each_member's_sign": {"agree": 7, "disagree": 0}, "on_each_pair's_order": {"agree": 21, "disagree": 0}}, "DD-PBE0 against HSE06": {"on_each_member's_sign": {"agree": 7, "disagree": 0}, "on_each_pair's_order": {"agree": 21, "disagree": 0}, "mean_difference": 6.8, "mean_absolute_difference_as_percent_of_the_mean_size": 6.4, "mean_absolute_difference_in_changes_between_members_as_percent_of_their_mean_size": 7.2}, "r²SCAN against HSE06": {"on_each_member's_sign": {"agree": 7, "disagree": 0}, "on_each_pair's_order": {"agree": 21, "disagree": 0}, "mean_difference": -10.2, "mean_absolute_difference_as_percent_of_the_mean_size": 7.3, "mean_absolute_difference_in_changes_between_members_as_percent_of_their_mean_size": 6.8}, "PBEsol against HSE06": {"on_each_member's_sign": {"agree": 7, "disagree": 0}, "on_each_pair's_order": {"agree": 21, "disagree": 0}, "mean_difference": 20.1, "mean_absolute_difference_as_percent_of_the_mean_size": 19.2, "mean_absolute_difference_in_changes_between_members_as_percent_of_their_mean_size": 21.8}}}]}